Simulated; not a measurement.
{"film": "amorphous In–Ga–Zn oxide (In:Ga:Zn = 3:2:1)", "defect": "one added O", "series": "Added O atoms in amorphous In–Ga–Zn oxide (In:Ga:Zn = 3:2:1), from site to site", "method": "Plane-wave PAW DFT in our DFT code, at the one k-point (¼, ¼, ¼) and at the film's own fixed lattice. r²SCAN found the structures, with the middle of a smooth cutoff at 330 eV in the searches and then at 540 eV. HSE06, DD-PBE0 and HISS are single points at those structures, at 510 eV. DD-PBE0 has 1/ε∞ = 0.267 of exact exchange, by the film's calculated ε∞, and HISS is a double range-separated hybrid. An even number of electrons was relaxed without spin, and then tested for a lower magnetic state in r²SCAN, but in the hybrids only at a peroxide's saddles with a narrow gap. \"HSE06, relaxed\" is no single point, but has each structure converged again in HSE06. At each charge DFT relaxed starting structures about the site. Where a first round of those gave a form of the wanted sort, with an even number of electrons, a learned potential proposed more. The lowest form of that sort was taken, which needn't be the lowest in the cell. Where hops were searched, it then settled, step by step, into any lower minimum that it reaches with its charge kept, either over less than 0.2 eV or, if that minimum is no hop away, by a way no higher than its lowest hop. The film wasn't annealed about it. At −2 the added O is an oxide ion like the rest, and is taken to be the one that is left over when all O are matched to the perfect film's sites by the least movement. At 0 two O are bonded, as a peroxide. The first starts lay within about 3.5 Å of the chosen O, and were followed wherever they relaxed to. The charge −1, which has one hole within 4.2 Å of the added O, was searched from their forms. A single hole counts as trapped if two atoms have at least 0.45 of its spin in r²SCAN, by Hirshfeld's moments. r²SCAN tends to spread a hole, and to distort the film too little about it. It may find none where a hybrid would, and the hybrids' single points may bind one too weakly. That, or a missed form, would make the correlation energy U too low. So a hole was also relaxed in HSE06 directly, with the metals pushed back from one O near the defect, and the spin set there. It began from r²SCAN's lowest minimum, or from the form with no hole, and r²SCAN's starts may include its result. In \"HSE06, relaxed\", levels and comparisons between sites take the lower of the two forms, unless that hole went over 4.2 Å away. Where it's over 0.1 eV the lower, those comparisons leave out the other methods' values that involve this charge, as a film's means always do. They leave out those values in every method where HSE06's hole didn't stay at the defect, and r²SCAN's lies over 0.2 eV above one that spread or went elsewhere. A hop moves the defect by over 1.5 Å, or changes which anions are bonded to each other. It keeps its charge all the way, and in r²SCAN has a barrier back of at least 0.15 eV. Ways on which the charge leaves for a band weren't aimed at, and don't count. An oxide ion often moves by pushing on the next, so any O within 3 Å of it may make that move. But where the spare's own place moves no more than 1.5 Å, it's called a rearrangement, and isn't ranked among the ion's hops. A peroxide's paths were searched without spin, so a lower one on which its two holes part would be missed. A hop's barrier is r²SCAN's highest saddle over the start, with no zero-point energy or correction for images. Where it has several, those within 0.1 eV of that one were tested too, and some lower ones, as where its prefactor is large. So was every saddle at which a peroxide's bond is over 1.6 Å long, or shared with a third O, as the hybrids raise those. Its rate adds the waiting time over any of them that lengthens the wait by a quarter or more in some method. An untested one may still be the slowest. A rate is along that one way, and counts no time in any minimum but the start. A hop's end may fall further. A single hop may be undone, so these aren't the activation energies of diffusion. Climbing-image nudged elastic bands (NEBs) ran towards the likeliest neighbouring minima. A saddle was sought at each hump, and any that converged was relaxed down both sides, until saddles, or NEBs with no hump, joined the two ends, or a few rounds had run. The lowest hops found are given, with each sort of end in turn. Rates are from harmonic transition-state theory with quantum modes and no thermal expansion, times Skodje and Truhlar's tunnelling factor for a parabolic barrier. A prefactor is one saddle's rate divided by exp(−barrier/kT), so it includes the zero-point energy, which the barrier leaves out. Every method's rate has r²SCAN's prefactor, in which any other mode within 15 cm⁻¹ of zero counts as 15. The modes are the whole cell's, at the lower cutoff. Structures and charges are r²SCAN's. A way that was still unjoined after a few rounds of NEBs was dropped, unless those put it under every joined hop, in which case more were run. In, Ga and Zn count as bonded to O, F or N within 2.65, 2.35 and 2.5 Å, and to Cl within 0.35 more. Two anions are bonded within 2.1 Å, or 2.3 with Cl. A metal's count of O leaves out an added O₂. Its bond to O is broken or made if it passes that length by 0.15 Å on both sides.", "film's_making": "The film is modelled by 8 cubic, periodic and stoichiometric cells of 174 atoms, with no surface and no hydrogen of their own. A learned potential cooled each from a melt, at 10 K/ps from 1,900 to 700 K, at no pressure. r²SCAN relaxed the cells to zero pressure, though a cube keeps a shear stress of about 1 GPa, and aged them: it put a vacancy (neutral, and +2) or a proton at each O, or a hydride beside each metal atom, relaxed, undid that and relaxed again, and kept any form that was over 0.04 eV lower with no O–O or metal–metal bond. A wider search can still find lower ones. A sputtered or ALD film isn't made so, and its structure may differ.", "known_errors": "At 14 sites of seven such defects in two compositions, r²SCAN's search was repeated with about twice the starts and paths. Two, of F and Cl in an O's place, found lower starts and hadn't ended. Of the others' 14 lowest barriers, eight stayed within 0.05 eV, and six fell, by 3 to 23%, so a lower hop is often missed. Converged again in cells four times as large, in r²SCAN at the lower cutoff, 13 barriers moved by 0.06 eV (root mean square; 4% of their mean), and one of them by about 20%. Another, which moves 26 atoms, didn't converge there. At the same structures, 94 r²SCAN barriers, none of them O₂'s, differed in VASP by 0.05 eV (root mean square; 4% of their mean), and the oxide ion's by 9%. Against the RPA at the same structures, 131 barriers of F, Cl, N₂ and the oxide ion differed by 8% in r²SCAN, 4% in HSE06, 5% in DD-PBE0 and 14% in HISS (root mean squares, over their mean of 1.3 eV). But 31 of a peroxide were on average 5% under the RPA's in r²SCAN, and 28% over it in HSE06, 33% in DD-PBE0 and 55% in HISS. These defects' prefactors weren't tested, and nor was the harmonic approximation.", "lab_check": "We know of no measured barrier or rate that is surely this defect's, so these values are unchecked.", "cell": {"atoms": "In36 Ga24 Zn12 O102", "side_Å": 12.99, "film's_density_g/cm³": 6.15}, "site": "cell 3, site 118, an O that was chosen at random, apart from its cell's others", "charges": [{"charge": "−2", "start": {"it_is": "an oxide ion", "its_anions": [{"atom": "O", "its_metals_(and_how_many_O_each_has)": "Ga at 1.86 Å (5 O), In at 2.08 Å (6 O), In at 2.12 Å (6 O)", "Bader_charge_e": -1.3}]}, "other_charges'_lowest_forms,_with_electrons_at_the_conduction_edge": {"0": {"away_Å": 3.9, "over_this_start,_with_that_move_but_no_barrier_eV": {"r²SCAN": 1.35, "HSE06": 1.68, "DD-PBE0": 2.42, "HISS": 2.58, "HSE06, relaxed": 1.76}}, "−1": {"away_Å": 0.1, "over_this_start,_with_that_move_but_no_barrier_eV": {"HSE06, relaxed": 1.58}}}, "search": "43 relaxations at neighbouring places, 27 NEBs and 27 saddles, some of which may be the same", "hops": [{"hop": "the spare oxide ion moves on", "the_spare's_place_moves,_whichever_O_takes_it,_by_Å": 5.9, "saddles_on_the_way": 1, "film's_change": {"furthest_move": "O by 1.67 Å", "move_over_0.5_Å": "6 O, 1 In, 1 Ga and 1 Zn", "bonds_broken": "3 In–O, 4 Ga–O and 1 Zn–O", "bonds_made": "5 In–O, 1 Ga–O and 1 Zn–O"}, "saddle": {"its_unstable_mode_moves_most": "O", "moving_O's_metals": "In at 2.03 Å (6 O), In at 2.04 Å (6 O)", "atoms_within_3.5_Å_of_the_moving_O_xyz": "O 0.00 0.00 0.00; In 1.95 -0.43 0.36; In -1.12 1.67 -0.33; O -2.48 0.23 0.58; Ga -1.66 -1.10 1.65; Ga -0.65 -0.51 -2.80; O 1.76 1.08 2.08; O -0.76 -2.12 -1.92; O 2.63 1.17 -0.87; O -2.04 0.63 -2.29; O 2.19 -1.69 -1.51; O -1.08 -2.85 1.31; O 0.99 0.29 -3.18; O -0.21 -1.25 3.10; Ga 1.76 1.76 -2.35", "imaginary_wavenumber_cm⁻¹": 129}, "end": {"it_is": "an oxide ion", "its_anions": [{"atom": "O", "its_metals_(and_how_many_O_each_has)": "Ga at 1.92 Å (5 O), In at 2.05 Å (5 O), In at 2.15 Å (6 O), In at 2.46 Å (6 O)", "Bader_charge_e": -1.29}]}, "end_over_the_start_eV": {"r²SCAN": 0.9, "HSE06": 0.85, "DD-PBE0": 0.85, "HISS": 0.82, "HSE06, relaxed": 0.86}, "barrier_eV": {"r²SCAN": 1.14, "HSE06": 1.07, "DD-PBE0": 1.07, "HISS": 1.05, "HSE06, relaxed": 1.06}, "barrier's_range_across_methods": {"eV": 0.09, "percent_of_their_mean": 8}, "zero-point_change_eV": 0.01, "rates": {"100 °C": {"prefactor_THz": 8.2, "log10_of_the_rate_per_second": {"r²SCAN": -2.5, "HSE06": -1.6, "DD-PBE0": -1.6, "HISS": -1.3, "HSE06, relaxed": -1.4}, "range_in_decades": 1.2}, "250 °C": {"prefactor_THz": 9.7, "log10_of_the_rate_per_second": {"r²SCAN": 2.0, "HSE06": 2.6, "DD-PBE0": 2.6, "HISS": 2.8, "HSE06, relaxed": 2.8}, "range_in_decades": 0.8}, "400 °C": {"prefactor_THz": 10.0, "log10_of_the_rate_per_second": {"r²SCAN": 4.5, "HSE06": 5.0, "DD-PBE0": 5.0, "HISS": 5.1, "HSE06, relaxed": 5.1}, "range_in_decades": 0.6}}}, {"hop": "the spare oxide ion moves on", "the_spare's_place_moves,_whichever_O_takes_it,_by_Å": 4.13, "saddles_on_the_way": 4, "film's_change": {"furthest_move": "O by 1.93 Å", "move_over_0.5_Å": "11 O, 2 Ga, 2 In and 1 Zn", "bonds_broken": "5 In–O, 6 Ga–O and 2 Zn–O", "bonds_made": "9 In–O, 1 Ga–O and 1 Zn–O"}, "saddle": {"its_unstable_mode_moves_most": "Zn", "moving_O's_metals": "Zn at 2.09 Å (4 O), In at 2.11 Å (6 O), In at 2.32 Å (6 O), Zn at 2.43 Å (5 O)", "atoms_within_3.5_Å_of_the_moving_O_xyz": "O 0.00 0.00 0.00; Zn -1.78 0.35 1.02; In 1.22 -1.14 -1.29; In 0.72 -1.27 1.80; Zn -0.35 2.41 -0.07; O -0.99 -0.27 2.67; O 1.72 0.59 2.28; O 1.80 0.62 -2.30; O 2.33 -1.80 0.53; O -2.15 2.08 0.39; O -0.29 -2.90 0.83; Ga 2.66 1.43 0.89; O -2.99 -0.99 0.18; Ga -2.00 -2.43 0.68; O 1.48 2.80 0.70", "imaginary_wavenumber_cm⁻¹": 96}, "end": {"it_is": "an oxide ion", "its_anions": [{"atom": "O", "its_metals_(and_how_many_O_each_has)": "Ga at 1.85 Å (4 O), Zn at 2.09 Å (5 O), In at 2.21 Å (7 O), In at 2.45 Å (6 O)", "Bader_charge_e": -1.31}]}, "end_over_the_start_eV": {"r²SCAN": 0.31, "HSE06": 0.31, "DD-PBE0": 0.29, "HISS": 0.08, "HSE06, relaxed": 0.32}, "barrier_eV": {"r²SCAN": 1.18, "HSE06": 1.21, "DD-PBE0": 1.19, "HISS": 1.01, "HSE06, relaxed": 1.21}, "barrier's_range_across_methods": {"eV": 0.2, "percent_of_their_mean": 17}, "zero-point_change_eV": 0.05, "rates": {"100 °C": {"prefactor_THz": 3.0, "log10_of_the_rate_per_second": {"r²SCAN": -3.5, "HSE06": -3.9, "DD-PBE0": -3.6, "HISS": -1.2, "HSE06, relaxed": -3.9}, "range_in_decades": 2.7}, "250 °C": {"prefactor_THz": 4.5, "log10_of_the_rate_per_second": {"r²SCAN": 1.3, "HSE06": 1.0, "DD-PBE0": 1.2, "HISS": 2.9, "HSE06, relaxed": 1.0}, "range_in_decades": 1.9}, "400 °C": {"prefactor_THz": 5.4, "log10_of_the_rate_per_second": {"r²SCAN": 3.9, "HSE06": 3.7, "DD-PBE0": 3.8, "HISS": 5.1, "HSE06, relaxed": 3.7}, "range_in_decades": 1.5}}, "notes": ["Much of the cell rearranges on the way, so its barrier and prefactor may depend strongly on the cell's size."]}], "barriers_of_the_other_hops_that_were_found,_in_r²SCAN_at_the_lower_cutoff_eV": [1.2, 1.33, 1.7, 1.72], "notes": ["While its hops were searched, it settled 0.23 eV under the first search's lowest form, in r²SCAN, and they start from there."]}, {"charge": "0", "start": {"it_is": "a peroxide ion", "bonds": ["O–O at 1.481 Å"], "its_anions": [{"atom": "O", "its_metals_(and_how_many_O_each_has)": "Ga at 1.95 Å (5 O), In at 2.27 Å (6 O)", "Bader_charge_e": -0.72}, {"atom": "O", "its_metals_(and_how_many_O_each_has)": "In at 2.25 Å (6 O), In at 2.28 Å (6 O)", "Bader_charge_e": -0.7}]}, "other_charges'_lowest_forms,_with_electrons_at_the_conduction_edge": {"−1": {"away_Å": 3.9, "over_this_start,_with_that_move_but_no_barrier_eV": {"HSE06, relaxed": -0.18}}, "−2": {"away_Å": 3.9, "over_this_start,_with_that_move_but_no_barrier_eV": {"r²SCAN": -1.35, "HSE06": -1.68, "DD-PBE0": -2.42, "HISS": -2.58, "HSE06, relaxed": -1.76}}}, "search": "39 relaxations at neighbouring places, 23 NEBs and 28 saddles, some of which may be the same", "hops": [{"hop": "the O–O bond passes to another pair of O", "saddles_on_the_way": 2, "film's_change": {"furthest_move": "O by 1.65 Å", "move_over_0.5_Å": "6 O, 1 Zn and 1 In", "bonds_broken": "4 In–O, 1 Ga–O and 4 Zn–O", "bonds_made": "3 In–O, 2 Ga–O and 2 Zn–O"}, "saddle": {"its_unstable_mode_moves_most": "O", "bonds": ["O–O at 1.885 Å", "O–O at 2.090 Å"], "its_anions": [{"atom": "O", "its_metals_(and_how_many_O_each_has)": "Ga at 1.97 Å (5 O), Ga at 2.02 Å (5 O), In at 2.27 Å (6 O)", "Bader_charge_e": -0.99}, {"atom": "O", "its_metals_(and_how_many_O_each_has)": "Ga at 2.08 Å (5 O), In at 2.10 Å (5 O), In at 2.23 Å (6 O)", "Bader_charge_e": -1.1}, {"atom": "O", "its_metals_(and_how_many_O_each_has)": "Ga at 1.89 Å (5 O), In at 2.21 Å (6 O)", "Bader_charge_e": -0.69}], "moving_O's_metals": "Ga at 1.89 Å (5 O), In at 2.21 Å (6 O)", "atoms_within_3.5_Å_of_the_moving_O_xyz": "O 0.00 0.00 0.00; O 0.15 -0.79 1.70; Ga -1.62 -0.61 0.76; O 0.10 0.99 -1.84; In 2.00 0.39 -0.85; O 1.85 1.73 0.93; In -0.04 1.30 2.56; O -1.74 -2.38 0.29; O -2.10 0.54 2.16; O 2.00 -2.41 0.41; Ga 0.73 -2.67 1.79; O -3.34 -0.41 0.00; O -0.54 -1.44 -3.00", "imaginary_wavenumber_cm⁻¹": 299}, "end": {"it_is": "a peroxide ion", "bonds": ["O–O at 1.500 Å"], "its_anions": [{"atom": "O", "its_metals_(and_how_many_O_each_has)": "Ga at 2.00 Å (5 O), In at 2.40 Å (6 O)", "Bader_charge_e": -0.72}, {"atom": "O", "its_metals_(and_how_many_O_each_has)": "Ga at 1.88 Å (4 O), In at 2.24 Å (6 O)", "Bader_charge_e": -0.71}]}, "end_over_the_start_eV": {"r²SCAN": 0.61, "HSE06": 0.53, "DD-PBE0": 0.53, "HISS": 0.46, "HSE06, relaxed": 0.49}, "barrier_eV": {"r²SCAN": 1.34, "HSE06": 1.68, "DD-PBE0": 1.73, "HISS": 1.96, "HSE06, relaxed": 1.64}, "barrier's_range_across_methods": {"eV": 0.62, "percent_of_their_mean": 37}, "zero-point_change_eV": -0.02, "rates": {"100 °C": {"prefactor_THz": 130.0, "log10_of_the_rate_per_second": {"r²SCAN": -4.0, "HSE06": -8.6, "DD-PBE0": -9.2, "HISS": -12.3, "HSE06, relaxed": -8.1}, "range_in_decades": 8.4}, "250 °C": {"prefactor_THz": 130.0, "log10_of_the_rate_per_second": {"r²SCAN": 1.2, "HSE06": -2.1, "DD-PBE0": -2.5, "HISS": -4.8, "HSE06, relaxed": -1.7}, "range_in_decades": 6.0}, "400 °C": {"prefactor_THz": 130.0, "log10_of_the_rate_per_second": {"r²SCAN": 4.1, "HSE06": 1.5, "DD-PBE0": 1.2, "HISS": -0.6, "HSE06, relaxed": 1.8}, "range_in_decades": 4.6}}}], "barriers_of_the_other_hops_that_were_found,_in_r²SCAN_at_the_lower_cutoff_eV": [1.44, 1.53, 1.56, 1.57, 1.7, 1.71, 2.02, 2.24], "notes": ["In r²SCAN, HSE06, DD-PBE0, HISS and relaxed HSE06, another charge's lowest form lies under the top of every hop that was found, so it may sooner change its charge in a film that has free electrons. Doing so in place may take more."]}], "note_on_the_runs": "A run of rough relaxations has up to four, with the time of all and the steps of the longest.", "run_times": ["rough r²SCAN relaxations of a search, in our DFT code, 29 runs (175 atoms): 342 to 2,325 s each on 4 vCPUs (AMD EPYC, AMD EPYC 9755, Intel Xeon).", "rough r²SCAN bands, with their saddles and descents, in our DFT code, 50 runs (175 atoms): 273 to 4,718 s each on 4 vCPUs (AMD EPYC, AMD EPYC 9755, Intel Xeon).", "r²SCAN saddle search and single point, in our DFT code, 3 runs (175 atoms): 276 to 551 s each on 8 vCPUs (AMD EPYC, Intel Xeon).", "single points in HSE06, DD-PBE0, HISS, with the search for lower states, in our DFT code, 6 runs (175 atoms): 39 to 48 s each on one H100.", "HSE06 saddle search and single point, in our DFT code, 3 runs (175 atoms): 38 to 76 s each on one H100.", "r²SCAN relaxation and single point, in our DFT code, 3 runs (175 atoms): 220 to 249 s each on 8 vCPUs (AMD EPYC).", "HSE06 relaxation and single point, in our DFT code, 3 runs (175 atoms): 24 to 32 s each on one H100.", "the whole cell's rough r²SCAN force constants, by finite differences, in our DFT code, 6 runs (175 atoms): 187 to 285 s each on one H100.", "single points in r²SCAN, HSE06, DD-PBE0, HISS, with the search for lower states, in our DFT code, 2 runs (175 atoms): 49 to 59 s each on one H100."]}